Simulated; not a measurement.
{"formula": "Ti5P2Te4", "space_group": "R-3m", "property": "plasma frequency and Fermi velocity", "method": {"name": "r²SCAN+rVV10", "program": "The DFT code and BoltzTraP2 26.3.1", "known_error": "In our tests on 28 metals, its plasma frequencies missed the measured ones by 13% in the median and were mostly too high, most of all in the magnets Fe and FeSn, at 1.7 and 2.6 times the measured."}, "notes": ["BoltzTraP2 interpolated the bands from 728 irreducible k-points. The sums over the Fermi surface are at 300 K, without spin–orbit coupling. The plasma frequency is Drude's, unscreened. All electrons are taken to have one mean free path λ, which isn't calculated. Correlations that make electrons heavier are left out."], "structure": {"cell": {"a": 3.65, "c": 58.514}, "sites": [["Ti", "3a", 0, 0, 0], ["Ti", "6c", 0, 0, 0.0631], ["Ti", "6c", 0, 0, 0.4399], ["P", "6c", 0, 0, 0.249], ["Te", "6c", 0, 0, 0.1375], ["Te", "6c", 0, 0, 0.3637]], "relaxed_in": "r²SCAN+rVV10", "starting_structure": "a guess, made by putting other elements into another crystal's structure, and relaxing or resizing it with learned potentials"}, "values": {"plasma_frequency_eV": 1.82, "rms_fermi_velocity_1e5_m_per_s": 2.72, "resistivity_times_mean_free_path_1e-16_ohm_m2": 46.3, "lowest_plasma_frequency_eV": 1.06, "highest_plasma_frequency_eV": 2.09, "resistivity_times_mean_free_path_along_best_axis_1e-16_ohm_m2": 34.4, "resistivity_times_mean_free_path_along_worst_axis_1e-16_ohm_m2": 148}, "ground_state": {"method": "r²SCAN+rVV10", "program": "dft", "energy_above_hull_meV_per_atom": 29, "magnetic_order": "none"}, "notes_on_the_results": {"notes": ["The plasma frequency is 2.09 eV in the ab plane and 1.06 along c, with a root mean square of 1.82. On their own k-mesh, these sums have 0.35 states per eV and atom at the Fermi level.", "The resistivity times λ is 34.4 × 10⁻¹⁶ Ω m² in the ab plane and 148 along c, with a harmonic mean of 46.3."]}, "run_times": {"this_property": ["r²SCAN+rVV10 single point with band energies, 7 runs (11 atoms, 256 k-points): from 6 s (bands at 42 k-points) to 37 s (bands at 728 k-points) on 16 vCPUs (AMD EPYC), summing to 2.4 min.", "BoltzTraP2, band interpolation and Boltzmann transport, 4 runs (11 atoms, 10 bands): from 4 s (42 irreducible k-points) to 7 s (728 irreducible k-points) on 4 vCPUs (AMD EPYC), summing to 19 s.", "Together these used 39 vCPU-minutes."]}}